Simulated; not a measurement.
{"formula": "La3ZrN4", "space_group": "Cmmm", "property": "Bader charges", "method": {"name": "r²SCAN, with Bader's analysis of the density", "program": "our DFT code", "known_error": "In our tests on over 100 crystals, our DFT code's and VASP's mean charges of an element differed by 0.01 e in the median, and by about 0.3 e at most, in perchlorates, where our DFT code's match a calculation with all the electrons."}, "notes": ["Sites are numbered by element in the order of the structure's list, and are given only where an element's atoms differ by 0.05 e or more.", "A Bader charge is not an oxidation state: in a salt it's usually smaller, and in an alloy it also counts how the atoms share the space.", "Our own script averages the atoms' charges, and gives any maximum of the density on a bond between two like atoms of a non-metal or metalloid to those atoms.", "Electrons between the atoms, as in an electride, count as an atom's unless the density has a maximum there."], "structure": {"cell": {"a": 7.246, "b": 10.216, "c": 3.572}, "sites": [["La", "2a", 0, 0, 0], ["La", "4f", 0.25, 0.25, 0.5], ["Zr", "2b", 0.5, 0, 0], ["N", "4h", 0.2763, 0, 0.5], ["N", "4i", 0, 0.2759, 0]], "relaxed_in": "r²SCAN", "starting_structure": "a guess, made by putting other elements into a known structure and scaling its cell"}, "values": {"mean_charges_e": {"La": 1.69, "Zr": 2.21, "N": -1.82}, "charges_of_unlike_sites_e": {"La1": 1.6, "La2": 1.74}, "mean_basin_volumes_Å3": {"La": 19.4, "Zr": 12.5, "N": 15.4}}, "ground_state": {"method": "r²SCAN", "program": "our DFT code", "energy_above_hull_meV_per_atom": 64, "magnetic_order": "none"}, "run_times": {"this_property": ["Our DFT code, r²SCAN single point with Bader charges (8 atoms, 704 k-points): 23 s on 4 vCPUs (AMD EPYC)."]}}